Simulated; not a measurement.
{"material": "Pnma SrCaSi(100) on Fm-3m ScN(100)", "family": "junctions of semiconductors and insulators", "design": {"substrate": "ScN", "film": "SrCaSi", "fit": 1}, "method": "One abrupt interface between two stoichiometric slabs in vacuum, at 0 K, with the film strained to the substrate. Indices are on the axes of each space group's standard setting. Each crystal was relaxed beforehand in r²SCAN+rVV10 in VASP. The learned potential PET-MAD ranked its faces and endings, and with D3 chose the arrangement, and but for magnetic metals and some other magnets set the film's thinning and inner displacements and each slab's far face, which DFT holds as they are. r²SCAN+rVV10 in our DFT code (PAW, 480 eV, dipole correction) relaxed up to 6 Å on each side of the interface, and the same atoms of each slab alone, for up to three pairs of endings. The values are those of the pair with the highest work of separation less the cost of its two cuts, which is the potential's less what the bare slabs gain in DFT. Band edges are those of the unstrained bulk crystals in HSE06, plus any spin–orbit shift from r²SCAN in VASP, lined up by the atoms' potentials in each slab's middle, and followed to the interface along any field there.", "check_against_measurements": {"summary": "The valence offsets were compared with published measurements on 103 pairs, whatever face was measured, and the conduction offsets on 40, many of them derived from measured gaps. They were 0.91 and 0.93 eV off (root mean square). Half of the valence offsets were within 0.38 eV, but 19 missed by over 1 eV, and the worst by 3.9 eV. Sorted afterwards, those with a face that is said to be made neutral by a partly filled plane, or with a warning of a field, did no better than predicting no change, and those with a gap of over 6 eV were about 1.2 eV off. The work and the dipole are unchecked. About a fifth of the library was added after this comparison: most of its magnets, ordered alloys and semimetals, every crystal of over 24 atoms, and those with Pr, Nd or a noble gas.", "properties": {"valence offset": {"bar": "missed, with a mean error in a change of 0.92 eV, against a bar of 0.35 and 1.76 for predicting no change", "least_change_taken_as_resolved": "0.95 eV"}, "conduction offset": {"bar": "missed, with a mean error in a change of 0.70 eV, against a bar of 0.35 and 1.42 for predicting no change", "least_change_taken_as_resolved": "0.95 eV"}}}, "known_limit": "Our DFT code often warns that a k-mesh, which is shifted off Γ, lacks the crystal's symmetry. For 107 bulk crystals with that warning, the HSE06 gaps were within 0.1 eV of VASP's. Its effect on the slabs is untested.", "warnings": ["Nothing tests how far the two crystals would react in time, or whether this interface could be grown. Other faces, endings or oxygen contents can give very different values."], "caution": "Some of these results are doubtful; see the notes after them.", "substrate": {"formula": "ScN", "space_group": "Fm-3m", "lattice_lengths_A": [4.503, 4.503, 4.503], "face": "(100)", "cells_in_the_ending": 1, "outer_planes_before_relaxing": "ScN, ScN at 2.3 Å", "on_the_relaxed_bare_face": "each element's outermost atom lies at a depth of 0.0 Å for N and 0.0 Å for Sc", "hse06_gap_eV": 0.92, "r2scan_rvv10_gap_without_spin_orbit_coupling_eV": 0.32, "spin_orbit_coupling_included": false, "bare_ionisation_energy_eV": 4.22, "bare_electron_affinity_eV": 3.29}, "film": {"formula": "SrCaSi", "space_group": "Pnma", "lattice_lengths_A": [8.066, 4.911, 9.105], "face": "(100)", "cells_in_the_ending": 1, "outer_planes_before_relaxing": "Sr, Ca at 1.0 Å, Si₂ at 1.8 Å, Ca at 2.7 Å", "on_the_relaxed_bare_face": "each element's outermost atom lies at a depth of 0.0 Å for Sr, 0.6 Å for Ca and 1.3 Å for Si", "note": "The lattice lengths are the unstrained crystal's, and the bare levels the strained film's.", "hse06_gap_eV": 0.84, "r2scan_rvv10_gap_without_spin_orbit_coupling_eV": 0.67, "spin_orbit_coupling_included": true, "bare_ionisation_energy_eV": 2.53, "bare_electron_affinity_eV": 1.68}, "fit": "2 cells of SrCaSi(100) on 9 of ScN(100), with [010] along [011], in 91.3 Å² and 252 atoms; the film is strained by +4.9% and −2.7% in the plane and −0.8% along its normal", "values": {"valence_offset_eV": 0.82, "conduction_offset_eV": 0.74, "work_of_separation_J_per_m2": 0.65, "shortest_distance_across_A": 2.58, "interface_dipole_eV": -0.87, "alignment": "staggered (type II), with the lower conduction edge in ScN and the higher valence edge in SrCaSi"}, "standard_errors": {"valence_offset_eV": 0.2, "conduction_offset_eV": 0.2, "interface_dipole_eV": 0.2}, "definitions": {"valence_offset_eV": "The film's valence edge less the substrate's.", "conduction_offset_eV": "The film's conduction edge less the substrate's.", "work_of_separation_J_per_m2": "The energy to part the interface into two relaxed slabs, with the film still strained.", "shortest_distance_across_A": "The shortest distance between an atom of the substrate and one of the film.", "interface_dipole_eV": "How far joining raises the film's levels against the substrate's, from where a common vacuum level puts them.", "standard_errors": "Rough allowances for tied endings, a field in a slab, charge in r²SCAN's bands or a semimetal's gap on the k-mesh. They aren't statistical, and leave out the method's own error."}, "search": ["the learned potential PET-MAD, with D3's dispersion, relaxed 32 placings, and has a work of separation of 0.85 J/m² for this one", "ScN ends, before relaxing and in one cell of its face, in ScN, ScN at 2.3 Å", "SrCaSi ends, before relaxing and in one cell of its face, in Sr, Ca at 1.0 Å, Si₂ at 1.8 Å, Ca at 2.7 Å"], "other_endings": [], "bonding": "shortest distance across 2.58 Å (Ca–N, the film's atom first); contacts within 1.17 times their covalent radii and 0.7 Å of both atoms' shortest: Ca–N 2.2 per nm² at 2.58 Å, Sr–N 2.2 per nm² at 2.61–2.62 Å, Sr–Sc 2.2 per nm² at 3.13 Å", "structure": {"cell_A": [[9.553, 0.0, 0.0], [0.0, 9.553, 0.0], [0.0, 0.0, 60.48]], "symbols": "Sc N Sc N Sc N Sc N Sc N Sc N Sc N Sc N Sc N Sc N Sc N Sc N Sc N Sc N Sc N Sc N Sc N Sc N Sc N Sc N Sc N Sc N Sc N Sc N Sc N Sc N Sc N Sc N Sc N Sc N Sc N Sc N Sc N Sc N Sc N Sc N Sc N Sc N Sc N Sc N Sc N Sc N Sc N Sc N Sc N Sc N Sc N Sc N Sc N Sc N Sc N Sc N Sc N Sc N Sc N Sc N Sc N Sc N Sc N Sc N Sc N Sc N Sc N Sc N Sc N Sc N Sc N Sc N Sc N Sc N Sc N Sc N Sc N Sc N Sc N Sc N Sc N Sc N Sc N Sc N Sc N Sc N Sc N Sc N Sc N Sc N Sc N Sc N Sc N Sc N Sr Ca Si Si Ca Sr Sr Ca Si Si Ca Sr Sr Ca Si Si Ca Sr Sr Ca Si Si Ca Sr Sr Ca Si Si Ca Sr Sr Ca Si Si Ca Sr Sr Ca Si Si Ca Sr Sr Ca Si Si Ca Sr Sr Ca Si Si Ca Sr Sr Ca Si Si Ca Sr Sr Ca Si Si Ca Sr Sr Ca Si Si Ca Sr", "substrate_atoms": 180, "positions_from_the_learned_potential_A": [[1.59, 1.59, 7.52], [0.0, 9.55, 7.49], [0.0, 0.0, 9.69], [1.59, 1.59, 9.68], [1.59, 1.59, 11.91], [0.0, 0.0, 11.91], [0.0, 0.0, 14.17], [1.59, 1.59, 14.17], [1.59, 1.59, 16.42], [0.0, 0.0, 16.42], [0.0, -0.0, 18.67], [1.59, 1.59, 18.67], [1.59, 1.59, 20.92], [0.0, -0.0, 20.92], [0.01, 0.01, 23.12], [1.6, 1.6, 23.17], [1.61, 1.6, 25.39], [0.01, 0.01, 25.38], [9.53, 9.51, 27.53], [1.55, 1.58, 27.81], [1.59, 4.78, 7.52], [0.0, 3.18, 7.49], [0.0, 3.18, 9.69], [1.59, 4.78, 9.68], [1.59, 4.78, 11.91], [-0.0, 3.18, 11.91], [0.0, 3.18, 14.17], [1.59, 4.78, 14.17], [1.59, 4.78, 16.42], [0.0, 3.18, 16.42], [0.0, 3.18, 18.67], [1.59, 4.78, 18.67], [1.59, 4.78, 20.92], [0.0, 3.18, 20.92], [0.0, 3.18, 23.13], [1.6, 4.77, 23.16], [1.6, 4.76, 25.37], [0.01, 3.18, 25.4], [9.49, 3.18, 27.53], [1.55, 4.8, 27.66], [1.59, 7.96, 7.52], [0.0, 6.37, 7.49], [0.0, 6.37, 9.69], [1.59, 7.96, 9.68], [1.59, 7.96, 11.91], [-0.0, 6.37, 11.91], [0.0, 6.37, 14.17], [1.59, 7.96, 14.17], [1.59, 7.96, 16.42], [0.0, 6.37, 16.42], [0.0, 6.37, 18.67], [1.59, 7.96, 18.67], [1.59, 7.96, 20.92], [0.0, 6.37, 20.92], [0.01, 6.36, 23.11], [1.6, 7.97, 23.14], [1.6, 7.98, 25.34], [0.0, 6.37, 25.34], [9.52, 6.42, 27.41], [1.6, 7.94, 27.52], [4.78, 1.59, 7.52], [3.18, 9.55, 7.49], [3.19, 0.0, 9.69], [4.78, 1.59, 9.68], [4.78, 1.59, 11.91], [3.18, -0.0, 11.91], [3.18, 0.0, 14.17], [4.78, 1.59, 14.17], [4.78, 1.59, 16.42], [3.18, 0.0, 16.42], [3.18, -0.0, 18.67], [4.78, 1.59, 18.67], [4.78, 1.59, 20.92], [3.18, -0.0, 20.92], [3.18, 0.0, 23.13], [4.77, 1.6, 23.17], [4.76, 1.6, 25.38], [3.18, 0.03, 25.43], [3.18, 9.49, 27.61], [4.82, 1.58, 27.81], [4.78, 4.78, 7.52], [3.18, 3.18, 7.49], [3.19, 3.18, 9.69], [4.78, 4.78, 9.68], [4.78, 4.78, 11.91], [3.18, 3.18, 11.91], [3.18, 3.18, 14.17], [4.78, 4.78, 14.17], [4.78, 4.78, 16.42], [3.18, 3.18, 16.42], [3.18, 3.18, 18.67], [4.78, 4.78, 18.67], [4.78, 4.78, 20.92], [3.18, 3.18, 20.92], [3.18, 3.18, 23.13], [4.77, 4.77, 23.16], [4.77, 4.75, 25.37], [3.18, 3.17, 25.47], [3.18, 3.2, 27.72], [4.81, 4.8, 27.66], [4.78, 7.96, 7.52], [3.18, 6.37, 7.49], [3.19, 6.37, 9.69], [4.78, 7.96, 9.68], [4.78, 7.96, 11.91], [3.18, 6.37, 11.91], [3.18, 6.37, 14.17], [4.78, 7.96, 14.17], [4.78, 7.96, 16.42], [3.18, 6.37, 16.42], [3.18, 6.37, 18.67], [4.78, 7.96, 18.67], [4.78, 7.96, 20.92], [3.18, 6.37, 20.92], [3.19, 6.36, 23.13], [4.77, 7.97, 23.14], [4.77, 7.97, 25.34], [3.18, 6.35, 25.38], [3.18, 6.41, 27.49], [4.77, 7.94, 27.52], [7.96, 1.59, 7.52], [6.37, 9.55, 7.49], [6.37, 0.0, 9.69], [7.96, 1.59, 9.68], [7.96, 1.59, 11.91], [6.37, -0.0, 11.91], [6.37, 0.0, 14.17], [7.96, 1.59, 14.17], [7.96, 1.59, 16.42], [6.37, 0.0, 16.42], [6.37, -0.0, 18.67], [7.96, 1.59, 18.67], [7.96, 1.59, 20.92], [6.37, -0.0, 20.92], [6.36, 0.01, 23.12], [7.96, 1.59, 23.14], [7.96, 1.58, 25.35], [6.36, 0.01, 25.38], [6.39, 9.51, 27.53], [7.96, 1.56, 27.53], [7.96, 4.78, 7.52], [6.37, 3.18, 7.49], [6.37, 3.18, 9.69], [7.96, 4.78, 9.68], [7.96, 4.78, 11.91], [6.37, 3.18, 11.91], [6.37, 3.18, 14.17], [7.96, 4.78, 14.17], [7.96, 4.78, 16.42], [6.37, 3.18, 16.42], [6.37, 3.18, 18.67], [7.96, 4.78, 18.67], [7.96, 4.78, 20.92], [6.37, 3.18, 20.92], [6.36, 3.18, 23.13], [7.96, 4.77, 23.14], [7.96, 4.77, 25.32], [6.35, 3.18, 25.4], [6.43, 3.18, 27.53], [7.96, 4.82, 27.52], [7.96, 7.96, 7.52], [6.37, 6.37, 7.49], [6.37, 6.37, 9.69], [7.96, 7.96, 9.68], [7.96, 7.96, 11.91], [6.37, 6.37, 11.91], [6.37, 6.37, 14.17], [7.96, 7.96, 14.17], [7.96, 7.96, 16.42], [6.37, 6.37, 16.42], [6.37, 6.37, 18.67], [7.96, 7.96, 18.67], [7.96, 7.96, 20.92], [6.37, 6.37, 20.92], [6.36, 6.37, 23.12], [7.96, 7.97, 23.13], [7.96, 7.98, 25.29], [6.36, 6.37, 25.34], [6.41, 6.42, 27.41], [7.96, 7.96, 27.48], [7.94, 8.98, 52.99], [7.94, 3.25, 52.35], [5.56, 1.27, 51.73], [7.95, 6.08, 51.23], [5.56, 7.68, 50.6], [5.56, 4.12, 49.65], [7.95, 0.68, 49.28], [7.95, 6.53, 48.21], [5.56, 8.26, 47.56], [7.95, 3.48, 47.33], [5.56, 1.79, 46.63], [5.56, 5.5, 45.61], [7.95, 8.93, 45.29], [7.95, 3.09, 44.26], [5.56, 1.4, 43.56], [7.95, 6.18, 43.34], [5.56, 7.87, 42.63], [5.56, 4.15, 41.6], [7.95, 0.73, 41.28], [7.95, 6.57, 40.26], [5.56, 8.26, 39.55], [7.95, 3.48, 39.33], [5.56, 1.79, 38.63], [5.56, 5.5, 37.6], [7.95, 8.93, 37.28], [7.95, 3.09, 36.26], [5.56, 1.4, 35.55], [7.95, 6.18, 35.33], [5.6, 7.9, 34.62], [5.61, 4.12, 33.61], [7.96, 0.8, 33.02], [7.95, 6.74, 32.17], [5.54, 8.34, 31.61], [7.95, 3.55, 31.28], [5.28, 1.56, 30.28], [5.43, 5.24, 30.11], [3.17, 8.98, 52.99], [3.17, 3.25, 52.35], [0.78, 1.27, 51.73], [3.18, 6.08, 51.23], [0.79, 7.68, 50.6], [0.79, 4.12, 49.65], [3.17, 0.68, 49.28], [3.18, 6.53, 48.21], [0.79, 8.26, 47.56], [3.17, 3.48, 47.33], [0.78, 1.79, 46.63], [0.79, 5.5, 45.61], [3.17, 8.93, 45.29], [3.17, 3.09, 44.26], [0.78, 1.4, 43.56], [3.17, 6.18, 43.34], [0.79, 7.87, 42.63], [0.78, 4.15, 41.6], [3.17, 0.73, 41.28], [3.18, 6.57, 40.26], [0.79, 8.26, 39.55], [3.17, 3.48, 39.33], [0.78, 1.79, 38.63], [0.79, 5.5, 37.6], [3.17, 8.93, 37.28], [3.17, 3.09, 36.26], [0.78, 1.4, 35.55], [3.17, 6.18, 35.33], [0.75, 7.9, 34.61], [0.73, 4.12, 33.61], [3.18, 0.77, 33.26], [3.18, 6.76, 32.32], [0.81, 8.35, 31.6], [3.17, 3.52, 31.4], [1.08, 1.56, 30.28], [0.92, 5.24, 30.11]], "relaxed_positions_A": [[1.59, 1.59, 7.52], [0.0, 9.55, 7.49], [0.0, 0.0, 9.69], [1.59, 1.59, 9.68], [1.59, 1.59, 11.91], [0.0, 0.0, 11.91], [0.0, 0.0, 14.17], [1.59, 1.59, 14.17], [1.59, 1.59, 16.42], [0.0, 0.0, 16.42], [0.0, 0.0, 18.67], [1.59, 1.59, 18.67], [1.59, 1.59, 20.92], [0.0, 0.0, 20.92], [0.01, 0.01, 23.14], [1.6, 1.6, 23.19], [1.6, 1.6, 25.42], [0.01, 0.01, 25.41], [9.53, 9.51, 27.58], [1.55, 1.58, 27.84], [1.59, 4.78, 7.52], [0.0, 3.18, 7.49], [0.0, 3.18, 9.69], [1.59, 4.78, 9.68], [1.59, 4.78, 11.91], [0.0, 3.18, 11.91], [0.0, 3.18, 14.17], [1.59, 4.78, 14.17], [1.59, 4.78, 16.42], [0.0, 3.18, 16.42], [0.0, 3.18, 18.67], [1.59, 4.78, 18.67], [1.59, 4.78, 20.92], [0.0, 3.18, 20.92], [0.0, 3.18, 23.15], [1.6, 4.77, 23.18], [1.6, 4.76, 25.4], [0.01, 3.18, 25.43], [9.49, 3.19, 27.58], [1.55, 4.81, 27.71], [1.59, 7.96, 7.52], [0.0, 6.37, 7.49], [0.0, 6.37, 9.69], [1.59, 7.96, 9.68], [1.59, 7.96, 11.91], [0.0, 6.37, 11.91], [0.0, 6.37, 14.17], [1.59, 7.96, 14.17], [1.59, 7.96, 16.42], [0.0, 6.37, 16.42], [0.0, 6.37, 18.67], [1.59, 7.96, 18.67], [1.59, 7.96, 20.92], [0.0, 6.37, 20.92], [0.01, 6.37, 23.14], [1.6, 7.97, 23.16], [1.6, 7.98, 25.37], [0.0, 6.37, 25.37], [9.52, 6.42, 27.45], [1.6, 7.94, 27.55], [4.78, 1.59, 7.52], [3.18, 9.55, 7.49], [3.19, 0.0, 9.69], [4.78, 1.59, 9.68], [4.78, 1.59, 11.91], [3.18, 0.0, 11.91], [3.18, 0.0, 14.17], [4.78, 1.59, 14.17], [4.78, 1.59, 16.42], [3.18, 0.0, 16.42], [3.18, 0.0, 18.67], [4.78, 1.59, 18.67], [4.78, 1.59, 20.92], [3.18, 0.0, 20.92], [3.18, 0.01, 23.14], [4.77, 1.6, 23.19], [4.77, 1.6, 25.42], [3.18, 0.03, 25.46], [3.18, 9.5, 27.65], [4.82, 1.58, 27.84], [4.78, 4.78, 7.52], [3.18, 3.18, 7.49], [3.19, 3.18, 9.69], [4.78, 4.78, 9.68], [4.78, 4.78, 11.91], [3.18, 3.18, 11.91], [3.18, 3.18, 14.17], [4.78, 4.78, 14.17], [4.78, 4.78, 16.42], [3.18, 3.18, 16.42], [3.18, 3.18, 18.67], [4.78, 4.78, 18.67], [4.78, 4.78, 20.92], [3.18, 3.18, 20.92], [3.18, 3.18, 23.15], [4.77, 4.77, 23.18], [4.76, 4.76, 25.41], [3.18, 3.18, 25.51], [3.18, 3.2, 27.78], [4.82, 4.81, 27.71], [4.78, 7.96, 7.52], [3.18, 6.37, 7.49], [3.19, 6.37, 9.69], [4.78, 7.96, 9.68], [4.78, 7.96, 11.91], [3.18, 6.37, 11.91], [3.18, 6.37, 14.17], [4.78, 7.96, 14.17], [4.78, 7.96, 16.42], [3.18, 6.37, 16.42], [3.18, 6.37, 18.67], [4.78, 7.96, 18.67], [4.78, 7.96, 20.92], [3.18, 6.37, 20.92], [3.18, 6.37, 23.15], [4.77, 7.97, 23.16], [4.77, 7.98, 25.37], [3.18, 6.35, 25.41], [3.18, 6.41, 27.54], [4.77, 7.94, 27.55], [7.96, 1.59, 7.52], [6.37, 9.55, 7.49], [6.37, 0.0, 9.69], [7.96, 1.59, 9.68], [7.96, 1.59, 11.91], [6.37, 0.0, 11.91], [6.37, 0.0, 14.17], [7.96, 1.59, 14.17], [7.96, 1.59, 16.42], [6.37, 0.0, 16.42], [6.37, 0.0, 18.67], [7.96, 1.59, 18.67], [7.96, 1.59, 20.92], [6.37, 0.0, 20.92], [6.36, 0.01, 23.14], [7.96, 1.59, 23.16], [7.96, 1.58, 25.39], [6.36, 0.01, 25.41], [6.39, 9.51, 27.58], [7.96, 1.57, 27.57], [7.96, 4.78, 7.52], [6.37, 3.18, 7.49], [6.37, 3.18, 9.69], [7.96, 4.78, 9.68], [7.96, 4.78, 11.91], [6.37, 3.18, 11.91], [6.37, 3.18, 14.17], [7.96, 4.78, 14.17], [7.96, 4.78, 16.42], [6.37, 3.18, 16.42], [6.37, 3.18, 18.67], [7.96, 4.78, 18.67], [7.96, 4.78, 20.92], [6.37, 3.18, 20.92], [6.36, 3.18, 23.15], [7.96, 4.77, 23.16], [7.96, 4.77, 25.35], [6.36, 3.18, 25.43], [6.43, 3.19, 27.59], [7.96, 4.82, 27.55], [7.96, 7.96, 7.52], [6.37, 6.37, 7.49], [6.37, 6.37, 9.69], [7.96, 7.96, 9.68], [7.96, 7.96, 11.91], [6.37, 6.37, 11.91], [6.37, 6.37, 14.17], [7.96, 7.96, 14.17], [7.96, 7.96, 16.42], [6.37, 6.37, 16.42], [6.37, 6.37, 18.67], [7.96, 7.96, 18.67], [7.96, 7.96, 20.92], [6.37, 6.37, 20.92], [6.36, 6.37, 23.14], [7.96, 7.97, 23.15], [7.96, 7.98, 25.33], [6.37, 6.37, 25.37], [6.4, 6.42, 27.45], [7.96, 7.96, 27.51], [7.95, 8.93, 53.14], [7.95, 3.19, 52.5], [5.56, 1.21, 51.88], [7.96, 6.03, 51.38], [5.57, 7.62, 50.75], [5.57, 4.06, 49.8], [7.96, 0.63, 49.43], [7.96, 6.48, 48.37], [5.57, 8.2, 47.71], [7.95, 3.42, 47.48], [5.57, 1.73, 46.78], [5.57, 5.45, 45.76], [7.95, 8.88, 45.44], [7.95, 3.03, 44.41], [5.57, 1.35, 43.71], [7.95, 6.13, 43.49], [5.57, 7.81, 42.78], [5.56, 4.1, 41.75], [7.95, 0.67, 41.43], [7.96, 6.51, 40.41], [5.57, 8.2, 39.71], [7.95, 3.42, 39.48], [5.57, 1.73, 38.78], [5.57, 5.45, 37.76], [7.95, 8.88, 37.43], [7.95, 3.03, 36.41], [5.57, 1.35, 35.7], [7.95, 6.13, 35.48], [5.59, 7.89, 34.78], [5.61, 4.07, 33.76], [7.95, 0.78, 33.15], [7.95, 6.7, 32.33], [5.53, 8.34, 31.76], [7.95, 3.51, 31.29], [5.32, 1.57, 30.38], [5.45, 5.26, 30.2], [3.17, 8.93, 53.14], [3.17, 3.19, 52.5], [0.79, 1.21, 51.88], [3.18, 6.03, 51.38], [0.79, 7.62, 50.75], [0.79, 4.06, 49.8], [3.18, 0.63, 49.43], [3.18, 6.48, 48.37], [0.79, 8.2, 47.71], [3.18, 3.42, 47.48], [0.79, 1.73, 46.78], [0.79, 5.45, 45.76], [3.18, 8.88, 45.44], [3.18, 3.03, 44.41], [0.79, 1.35, 43.71], [3.18, 6.13, 43.49], [0.79, 7.81, 42.78], [0.79, 4.1, 41.75], [3.18, 0.67, 41.43], [3.18, 6.51, 40.41], [0.79, 8.2, 39.71], [3.18, 3.42, 39.48], [0.79, 1.73, 38.78], [0.79, 5.45, 37.76], [3.18, 8.88, 37.43], [3.18, 3.03, 36.41], [0.79, 1.35, 35.7], [3.18, 6.13, 35.48], [0.76, 7.89, 34.78], [0.74, 4.07, 33.76], [3.18, 0.76, 33.35], [3.18, 6.68, 32.5], [0.82, 8.34, 31.76], [3.18, 3.52, 31.45], [1.04, 1.57, 30.38], [0.91, 5.26, 30.2]], "largest_force_eV_per_A": 0.04}, "notes_on_the_results": {"warnings": ["The slab of ScN carries a field, by which its levels are put 0.19 eV lower at the interface than in its middle. The values are less sure for that.", "The slab of SrCaSi carries a field, by which its levels are put 0.14 eV higher at the interface than in its middle. The values are less sure for that.", "In r²SCAN's narrower gaps the two crystals' bands overlap, so charge that passes between them may make the offsets too small."]}, "run_times": ["structure search with the learned potential PET-MAD and D3 (252 atoms): 258 s on 16 vCPUs (AMD EPYC).", "r²SCAN+rVV10 potentials and edges of a bulk crystal in our DFT code, 2 runs (2 to 12 atoms): 3 to 6 s each on 16 vCPUs (AMD EPYC).", "HSE06 band edges of a bulk crystal in our DFT code, 2 runs (2 to 12 atoms): 4 to 9 s each on 16 vCPUs (AMD EPYC).", "r²SCAN+rVV10 relaxation of a slab in our DFT code, 3 runs (72 to 252 atoms): 57 to 773 s each on 16 vCPUs (AMD EPYC).", "r²SCAN+rVV10 single point of a slab in our DFT code, 3 runs (72 to 252 atoms): 33 to 271 s each on 16 vCPUs (AMD EPYC)."]}